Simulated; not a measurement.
{"film": "amorphous In₂O₃", "defect": "one added Cl", "series": "Added Cl atoms in amorphous In₂O₃, from site to site", "method": "Plane-wave PAW DFT in our DFT code, at the one k-point (¼, ¼, ¼) and at the film's own fixed lattice. r²SCAN found the structures, with the middle of a smooth cutoff at 330 eV in the searches and then at 540 eV. HSE06, DD-PBE0 and HISS are single points at those structures, at 510 eV. DD-PBE0 has 1/ε∞ = 0.243 of exact exchange, by the film's calculated ε∞, and HISS is a double range-separated hybrid. An even number of electrons was relaxed without spin, and then tested for a lower magnetic state in r²SCAN, but not in the hybrids. \"HSE06, relaxed\" is no single point, but has each structure converged again in HSE06. At each charge DFT relaxed starting structures about the site. Where a first round of those gave a form of the wanted sort, with an even number of electrons, a learned potential proposed more. The lowest form of that sort was taken, which needn't be the lowest in the cell. Where hops were searched, it then settled, step by step, into any lower minimum that it reaches with its charge kept, either over less than 0.2 eV or, if that minimum is no hop away, by a way no higher than its lowest hop. The film wasn't annealed about it. Only the ion Cl⁻ was searched, between the film's atoms or in the place of an O that it pushes out. The first starts lay within about 3.5 Å of the chosen O, and were followed wherever they relaxed to. A hop moves the defect by over 1.5 Å, or changes which anions are bonded to each other. It keeps its charge all the way, and in r²SCAN has a barrier back of at least 0.15 eV. Ways on which the charge leaves for a band weren't aimed at, and don't count. A move of under 2.5 Å counts only if the ion both loses a metal and gains one. Changing places with an O was hardly searched. A hop may only cross the void that it's in, and leaving that can take several times as much, so the lowest doesn't show how mobile it is. A hop's barrier is r²SCAN's highest saddle over the start, with no zero-point energy or correction for images. Where it has several, those within 0.1 eV of that one were tested too, and some lower ones, as where its prefactor is large. Its rate adds the waiting time over any of them that lengthens the wait by a quarter or more in some method. An untested one may still be the slowest. A rate is along that one way, and counts no time in any minimum but the start. A hop's end may fall further. A single hop may be undone, so these aren't the activation energies of diffusion. Climbing-image nudged elastic bands (NEBs) ran towards the likeliest neighbouring minima. A saddle was sought at each hump, and any that converged was relaxed down both sides, until saddles, or NEBs with no hump, joined the two ends, or a few rounds had run. The lowest hops found are given, with each sort of end in turn. Rates are from harmonic transition-state theory with quantum modes and no thermal expansion, times Skodje and Truhlar's tunnelling factor for a parabolic barrier. A prefactor is one saddle's rate divided by exp(−barrier/kT), so it includes the zero-point energy, which the barrier leaves out. Every method's rate has r²SCAN's prefactor, in which any other mode within 15 cm⁻¹ of zero counts as 15. The modes are the whole cell's, at the lower cutoff. Structures and charges are r²SCAN's. A way that was still unjoined after a few rounds of NEBs was dropped, unless those put it under every joined hop, in which case more were run. In, Ga and Zn count as bonded to O, F or N within 2.65, 2.35 and 2.5 Å, and to Cl within 0.35 more. Two anions are bonded within 2.1 Å, or 2.3 with Cl. A metal's count of O leaves out an added O₂. Its bond to O is broken or made if it passes that length by 0.15 Å on both sides.", "film's_making": "The film is modelled by 7 cubic, periodic and stoichiometric cells of 180 atoms, with no surface and no hydrogen of their own. A learned potential cooled each from a melt, at 30 K/ps from 1,900 to 700 K, at no pressure. Most compositions were cooled more slowly, but those like this one then tend to crystallise. 5 more of this film's cells were dropped for beginning to crystallise. r²SCAN relaxed the cells to zero pressure, though a cube keeps a shear stress of about 1 GPa, and aged them: it put a vacancy (neutral, and +2) or a proton at each O, or a hydride beside each metal atom, relaxed, undid that and relaxed again, and kept any form that was over 0.04 eV lower with no O–O or metal–metal bond. A wider search can still find lower ones. A sputtered or ALD film isn't made so, and its structure may differ.", "known_errors": "At 14 sites of seven such defects in two compositions, r²SCAN's search was repeated with about twice the starts and paths. Two, of F and Cl in an O's place, found lower starts and hadn't ended. Of the others' 14 lowest barriers, eight stayed within 0.05 eV, and six fell, by 3 to 23%, so a lower hop is often missed. Converged again in cells four times as large, in r²SCAN at the lower cutoff, 13 barriers moved by 0.06 eV (root mean square; 4% of their mean), and one of them by about 20%. Another, which moves 26 atoms, didn't converge there. At the same structures, 94 r²SCAN barriers, none of them O₂'s, differed in VASP by 0.05 eV (root mean square; 4% of their mean), and the oxide ion's by 9%. Against the RPA at the same structures, 131 barriers of F, Cl, N₂ and the oxide ion differed by 8% in r²SCAN, 4% in HSE06, 5% in DD-PBE0 and 14% in HISS (root mean squares, over their mean of 1.3 eV). These defects' prefactors weren't tested, and nor was the harmonic approximation.", "lab_check": "We know of no measured barrier or rate that is surely this defect's, so these values are unchecked.", "cell": {"atoms": "In72 O108", "side_Å": 13.46, "film's_density_g/cm³": 6.77}, "site": "cell 1, site 115, an O that was chosen at random, apart from its cell's others, though its defect then led to a lower form of the cell", "charges": [{"charge": "−1", "start": {"it_is": "a chloride ion", "its_anions": [{"atom": "Cl", "its_metals_(and_how_many_O_each_has)": "In at 2.61 Å (5 O), In at 2.67 Å (5 O), In at 2.95 Å (5 O), In at 2.95 Å (5 O)", "Bader_charge_e": -0.67}]}, "search": "42 relaxations at neighbouring places, 38 NEBs and 23 saddles, some of which may be the same", "hops": [{"hop": "Cl moves to another place", "its_move_Å": 3.48, "its_metals": {"kept": "In", "lost": "In3", "gained": "In"}, "saddles_on_the_way": 1, "film's_change": {"furthest_move": "Cl by 3.48 Å", "move_over_0.5_Å": "1 Cl, 5 O and 2 In", "bonds_broken": "9 In–O", "bonds_made": "9 In–O"}, "saddle": {"its_unstable_mode_moves_most": "O", "its_anions": [{"atom": "Cl", "its_metals_(and_how_many_O_each_has)": "In at 2.57 Å (4 O), In at 2.73 Å (5 O), In at 2.74 Å (5 O)", "Bader_charge_e": -0.68}], "moving_O's_metals": "In at 2.25 Å (6 O), In at 2.27 Å (5 O), In at 2.30 Å (6 O), In at 2.52 Å (6 O)", "atoms_within_3.5_Å_of_the_moving_O_xyz": "O 0.00 0.00 0.00; In -1.23 1.87 -0.25; In -0.98 -2.02 -0.37; In 1.82 -1.39 0.29; In 1.78 1.65 -0.65; In -1.09 -0.20 2.51; O 0.15 -2.50 1.26; O 0.75 -2.22 -1.55; O -2.32 1.02 1.25; O 2.63 0.56 0.93; O 0.63 2.55 1.12; O 2.31 0.15 -2.05; O -1.86 1.45 -2.22; O 0.48 2.87 -1.66; In 0.86 -0.77 -3.19; O -2.90 -1.65 -0.84", "imaginary_wavenumber_cm⁻¹": 94}, "end": {"it_is": "a chloride ion", "its_anions": [{"atom": "Cl", "its_metals_(and_how_many_O_each_has)": "In at 2.53 Å (4 O), In at 2.62 Å (5 O)", "Bader_charge_e": -0.66}]}, "end_over_the_start_eV": {"r²SCAN": 0.0, "HSE06": 0.07, "DD-PBE0": 0.06, "HISS": 0.12, "HSE06, relaxed": 0.07}, "barrier_eV": {"r²SCAN": 1.54, "HSE06": 1.66, "DD-PBE0": 1.65, "HISS": 1.84, "HSE06, relaxed": 1.61}, "barrier's_range_across_methods": {"eV": 0.29, "percent_of_their_mean": 18}, "zero-point_change_eV": -0.07, "rates": {"100 °C": {"prefactor_THz": 2100.0, "log10_of_the_rate_per_second": {"r²SCAN": -5.5, "HSE06": -7.1, "DD-PBE0": -7.0, "HISS": -9.5, "HSE06, relaxed": -6.4}, "range_in_decades": 4.0}, "250 °C": {"prefactor_THz": 1800.0, "log10_of_the_rate_per_second": {"r²SCAN": 0.4, "HSE06": -0.7, "DD-PBE0": -0.6, "HISS": -2.4, "HSE06, relaxed": -0.2}, "range_in_decades": 2.8}, "400 °C": {"prefactor_THz": 1700.0, "log10_of_the_rate_per_second": {"r²SCAN": 3.7, "HSE06": 2.8, "DD-PBE0": 2.9, "HISS": 1.5, "HSE06, relaxed": 3.2}, "range_in_decades": 2.2}}, "notes": ["Its prefactor is unusually large, as the modes are much softer at the saddle. The harmonic rate may be too high."]}, {"hop": "Cl moves to another place", "its_move_Å": 1.95, "its_metals": {"kept": "In", "lost": "In3", "gained": "In3"}, "saddles_on_the_way": 1, "film's_change": {"furthest_move": "O by 2.89 Å", "move_over_0.5_Å": "3 O and 1 Cl", "bonds_broken": "5 In–O", "bonds_made": "4 In–O"}, "saddle": {"its_unstable_mode_moves_most": "O", "its_anions": [{"atom": "Cl", "its_metals_(and_how_many_O_each_has)": "In at 2.58 Å (5 O), In at 2.95 Å (5 O), In at 2.96 Å (5 O)", "Bader_charge_e": -0.71}], "moving_O's_metals": "In at 2.13 Å (6 O), In at 2.18 Å (5 O), In at 2.19 Å (6 O)", "atoms_within_3.5_Å_of_the_moving_O_xyz": "O 0.00 0.00 0.00; In -0.82 1.61 1.13; In 1.37 -1.66 -0.32; In -1.53 -0.59 -1.45; O 0.42 -1.15 -2.24; O -0.06 0.12 2.55; O -2.40 1.11 -0.23; In -1.04 -1.73 2.02; O -0.02 -2.98 0.68; In 2.01 0.81 2.18; In 1.30 0.62 -2.74; O 2.92 -0.75 1.04; Cl 2.47 2.39 0.20", "imaginary_wavenumber_cm⁻¹": 124}, "end": {"it_is": "a chloride ion", "its_anions": [{"atom": "Cl", "its_metals_(and_how_many_O_each_has)": "In at 2.59 Å (5 O), In at 2.63 Å (5 O), In at 2.65 Å (5 O), In at 2.89 Å (4 O)", "Bader_charge_e": -0.68}]}, "end_over_the_start_eV": {"r²SCAN": 1.33, "HSE06": 1.31, "DD-PBE0": 1.31, "HISS": 1.35, "HSE06, relaxed": 1.3}, "barrier_eV": {"r²SCAN": 1.99, "HSE06": 2.06, "DD-PBE0": 2.06, "HISS": 2.26, "HSE06, relaxed": 2.05}, "barrier's_range_across_methods": {"eV": 0.27, "percent_of_their_mean": 13}, "zero-point_change_eV": -0.03, "rates": {"100 °C": {"prefactor_THz": 42.0, "log10_of_the_rate_per_second": {"r²SCAN": -13.2, "HSE06": -14.2, "DD-PBE0": -14.2, "HISS": -16.9, "HSE06, relaxed": -14.1}, "range_in_decades": 3.7}, "250 °C": {"prefactor_THz": 40.0, "log10_of_the_rate_per_second": {"r²SCAN": -5.5, "HSE06": -6.2, "DD-PBE0": -6.2, "HISS": -8.1, "HSE06, relaxed": -6.2}, "range_in_decades": 2.6}, "400 °C": {"prefactor_THz": 39.0, "log10_of_the_rate_per_second": {"r²SCAN": -1.3, "HSE06": -1.8, "DD-PBE0": -1.8, "HISS": -3.3, "HSE06, relaxed": -1.8}, "range_in_decades": 2.0}}}], "barriers_of_the_other_hops_that_were_found,_in_r²SCAN_at_the_lower_cutoff_eV": [2.13, 2.75, 3.29], "notes": ["While its hops were searched, it settled 0.34 eV under the first search's lowest form, in r²SCAN, and they start from there.", "r²SCAN's search also met a minimum 0.20 eV under the start, with the defect 1.1 Å away and 34 of the atoms moved by over 0.5 Å. That may be a gain of the film's own."]}], "note_on_the_runs": "A run of rough relaxations has up to four, with the time of all and the steps of the longest.", "run_times": ["rough r²SCAN relaxations of a search, in our DFT code, 12 runs (181 atoms): 346 to 2,264 s each on 4 vCPUs (AMD EPYC, Intel Xeon).", "rough r²SCAN bands, with their saddles and descents, in our DFT code, 38 runs (181 atoms): 183 to 5,392 s each on 4 vCPUs (AMD EPYC, Intel Xeon).", "r²SCAN saddle search and single point, in our DFT code, 2 runs (181 atoms): 401 to 572 s each on 8 vCPUs (Intel Xeon).", "single points in HSE06, DD-PBE0, HISS, with the search for lower states, in our DFT code, 4 runs (181 atoms): 44 to 65 s each on one H100.", "HSE06 saddle search and single point, in our DFT code, 2 runs (181 atoms): 33 to 36 s each on one H100.", "r²SCAN relaxation and single point, in our DFT code, 2 runs (181 atoms): 303 to 314 s each on 8 vCPUs (Intel Xeon).", "HSE06 relaxation and single point, in our DFT code, 2 runs (181 atoms): 23 to 28 s each on one H100.", "the whole cell's rough r²SCAN force constants, by finite differences, in our DFT code, 3 runs (181 atoms): 211 to 224 s each on one H100."]}